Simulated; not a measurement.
{"formula": "AuAsSe", "space_group": "P2_1/c", "property": "orbital make-up of the electronic states", "method": {"name": "r²SCAN+rVV10, with Löwdin's projections of the states", "program": "our DFT code", "known_error": "In our tests on 61 crystals, our DFT code and VASP agreed within 0.05 eV on a centre and 1 point on a share nine times in ten, but another choice of orbitals often changes a share by 10 to 60% of itself, and typically moves a centre by 0.1 eV, or by 0.3 for an early metal's d and 0.7 for a metal's p."}, "notes": ["Our DFT code projects the states on free atoms' orbitals, made orthogonal by Löwdin's method, and our own script averages over energy, so counts and shares are approximate.", "A shell's centre is the mean energy of the middle 80% of its filled states, over all its element's atoms, and its marks are the means around their 10% and 90% points. Its count includes its share of the bonds, so a formally empty shell has one too.", "Energies are from the valence-band top, and states are counted down to −12 eV, or −17 for As 4s, As 4p and Se 4p. A shell may have gaps between its marks, so its centre is a mean and needn't be a level. Weight in a distant band can pull a mark far out, and the centre too.", "The shares of the highest filled and the lowest empty state are means over any states that are degenerate with them. Those within 0.3 eV can differ, since a flatter band nearby can outweigh that state.", "The rest of the states lies in shells that aren't named, such as most elements' outer s, or in no orbital, as between the atoms. Most metals' empty p shells aren't projected on, so their neighbours' counts and shares take in part of that weight.", "These states are calculated without spin–orbit coupling, which would split Au 5d and Se 4p.", "The remaining notes are on the crystal's structure and ground state.", "The crystal lies 21 meV per atom above another structure of this formula, one from our own calculations in space group Pbca."], "caution": "The crystal's structure or ground state is in some doubt; see the notes after the results.", "structure": {"cell": {"a": 5.953, "b": 8.196, "c": 5.944, "beta": 99.18}, "sites": [["Au", "4e", 0.2458, 0.0046, 0.2429], ["As", "4e", 0.3613, 0.1008, 0.6404], ["Se", "4e", 0.1704, 0.6044, 0.3292]], "relaxed_in": "r²SCAN+rVV10", "starting_structure": "a guess, made by putting other elements into another crystal's structure, and relaxing or resizing it with learned potentials"}, "values": {"filled_shells": {"Au 5d": {"electrons_per_atom": 9.5, "centre_eV": -4.69, "lower_mark_eV": -6.2, "upper_mark_eV": -3.0}, "As 4s": {"electrons_per_atom": 1.8, "centre_eV": -10.83, "lower_mark_eV": -14.4, "upper_mark_eV": -3.8}, "As 4p": {"electrons_per_atom": 3.2, "centre_eV": -3.73, "lower_mark_eV": -7.7, "upper_mark_eV": -1.1}, "Se 4p": {"electrons_per_atom": 4.4, "centre_eV": -3.52, "lower_mark_eV": -6.7, "upper_mark_eV": -1.0}}, "shares_within_0.3_eV_of_the_valence_band_top_percent": {"Se 4p": 60, "As 4p": 19, "Au 5d": 15, "As 4s": 2, "the rest": 4}, "shares_within_0.3_eV_of_the_conduction_band_bottom_percent": {"As 4p": 55, "Au 5d": 21, "Se 4p": 11, "As 4s": 3, "the rest": 10}, "shares_of_the_highest_filled_state_percent": {"Se 4p": 56, "As 4p": 23, "Au 5d": 16, "As 4s": 1, "the rest": 4}, "shares_of_the_lowest_empty_state_percent": {"As 4p": 60, "Au 5d": 22, "Se 4p": 4, "As 4s": 4, "the rest": 11}}, "ground_state": {"method": "r²SCAN+rVV10", "program": "our DFT code", "energy_above_hull_meV_per_atom": 21, "magnetic_order": "none"}, "notes_on_the_results": {"notes": ["The remaining notes are on the crystal's structure and ground state.", "In r²SCAN+rVV10, a gap as narrow as this crystal's is often half the real one, or less."]}, "run_times": {"this_property": ["Our DFT code, r²SCAN+rVV10 single point with density of states (12 atoms, 100 k-points, 700-point k-mesh for the density of states): 42 s on 16 vCPUs (AMD EPYC)."]}}